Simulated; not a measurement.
{"formula": "CaNiIO6", "space_group": "P312", "property": "Bader charges", "method": {"name": "r²SCAN, with Bader's analysis of the density", "program": "our DFT code", "known_error": "In our tests on over 100 crystals, our DFT code's and VASP's mean charges of an element differed by 0.01 e in the median, and by about 0.3 e at most, in perchlorates, where our DFT code's match a calculation with all the electrons."}, "notes": ["Sites are numbered by element in the order of the structure's list, and are given only where an element's atoms differ by 0.05 e or more.", "A range is over the atoms of one site, which the magnetic order or its distortion makes unlike.", "A Bader charge is not an oxidation state: in a salt it's usually smaller, and in an alloy it also counts how the atoms share the space.", "Our own script averages the atoms' charges, and gives any maximum of the density on a bond between two like atoms of a non-metal or metalloid to those atoms.", "The values leave out spin–orbit coupling.", "The remaining notes are on the crystal's structure and ground state.", "r²SCAN can choose the wrong magnetic order, or give one to a crystal that really has none."], "caution": "The crystal's structure or ground state is in some doubt; see the notes after the results.", "structure": {"cell": {"a": 5.035, "c": 5.065}, "sites": [["Ca", "1a", 0, 0, 0], ["Ni", "1d", "1/3", "2/3", 0.5], ["I", "1f", "2/3", "1/3", 0.5], ["O", "6l", 0.3748, 0.0091, 0.7095]], "relaxed_in": "r²SCAN", "starting_structure": "a guess, made by putting other elements into a structure that a learned potential had relaxed, and scaling its cell"}, "values": {"mean_charges_e": {"Ca": 1.69, "Ni": 1.48, "I": 3.62, "O": -1.13}, "charges_of_unlike_sites_e": {"O": {"from": -1.18, "to": -1.1}}, "mean_basin_volumes_Å3": {"Ca": 12.3, "Ni": 7.5, "I": 8.5, "O": 13.8}}, "ground_state": {"method": "r²SCAN", "program": "our DFT code", "energy_above_hull_meV_per_atom": 0, "magnetic_order": "ferromagnetic", "kind_of_order_is_decided_in_this_method": false}, "notes_on_the_results": {"notes": ["The remaining notes are on the crystal's structure and ground state.", "The magnetic order is undecided, since the lowest states are too close to rank with confidence.", "The gap depends on the order: in r²SCAN and on the same k-points, another state, with opposed spins and no net moment, has a gap that is 0.26 eV wider.", "A distortion to a lower symmetry strains the crystal by up to 1.5% and shifts atoms by up to 0.10 Å, which is averaged out in the structure that is given.", "Without a U, the gap in r²SCAN of a compound with moments on an open d shell can be several times too narrow."]}, "run_times": {"this_property": ["Our DFT code, r²SCAN single point with Bader charges (36 atoms, 100 k-points, spin-polarised): 5.8 min on 16 vCPUs (Intel Xeon)."]}}